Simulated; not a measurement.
{"formula": "YPt5", "space_group": "P6/mmm", "property": "plasma frequency and Fermi velocity", "method": {"name": "r²SCAN", "program": "The DFT code and BoltzTraP2 26.3.1", "known_error": "In our tests on 28 metals, its plasma frequencies missed the measured ones by 13% in the median and were mostly too high, most of all in the magnets Fe and FeSn, at 1.7 and 2.6 times the measured."}, "notes": ["BoltzTraP2 interpolated the bands from 960 irreducible k-points. The sums over the Fermi surface are at 300 K, without spin–orbit coupling. The plasma frequency is Drude's, unscreened. All electrons are taken to have one mean free path λ, which isn't calculated. Correlations that make electrons heavier are left out."], "values": {"plasma_frequency_eV": 5.27, "rms_fermi_velocity_1e5_m_per_s": 5.44, "resistivity_times_mean_free_path_1e-16_ohm_m2": 10.2, "lowest_plasma_frequency_eV": 4.63, "highest_plasma_frequency_eV": 6.37, "resistivity_times_mean_free_path_along_best_axis_1e-16_ohm_m2": 6.89, "resistivity_times_mean_free_path_along_worst_axis_1e-16_ohm_m2": 13.3}, "structure": {"cell": {"a": 5.308, "c": 4.435}, "sites": [["Y", "1a", 0, 0, 0], ["Pt", "2c", "1/3", "2/3", 0], ["Pt", "3g", 0.5, 0, 0.5]], "relaxed_in": "r²SCAN", "starting_structure": "a guess, made by putting other elements into another crystal's structure, and relaxing or resizing it with learned potentials"}, "ground_state": {"method": "r²SCAN", "program": "dft", "energy_above_hull_meV_per_atom": 0, "magnetic_order": "none"}, "notes_on_the_results": {"notes": ["The plasma frequency is 4.63 eV in the ab plane and 6.37 along c, with a root mean square of 5.27. On their own k-mesh, these sums have 0.65 states per eV and atom at the Fermi level.", "The resistivity times λ is 13.3 × 10⁻¹⁶ Ω m² in the ab plane and 6.89 along c, with a harmonic mean of 10.2."]}, "run_times": {"this_property": ["r²SCAN single point with band energies, 5 runs (6 atoms, 576 k-points): from 13 s (bands at 72 k-points) to 25 s (bands at 320 k-points) on 4 vCPUs (AMD EPYC), summing to 91 s.", "r²SCAN single point with band energies, 2 runs (6 atoms, 576 k-points): 8 s (bands at 363 k-points) and 11 s (bands at 960 k-points) on 16 vCPUs (AMD EPYC).", "BoltzTraP2, band interpolation and Boltzmann transport, 4 runs (6 atoms, 5 bands): from 7 s (72 irreducible k-points) to 15 s (960 irreducible k-points) on 4 vCPUs (AMD EPYC), summing to 38 s.", "Together these used 14 vCPU-minutes."]}}